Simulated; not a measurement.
{"material": "R-3m KLuS₂(10-14) on R-3c TeO₃(01-12)", "family": "junctions of semiconductors and insulators", "design": {"substrate": "TeO3", "film": "KLuS2", "fit": 1}, "method": "One abrupt interface between two stoichiometric slabs in vacuum, at 0 K, with the film strained to the substrate. Indices are on the axes of each space group's standard setting. Each crystal was relaxed beforehand in r²SCAN+rVV10 in VASP. The learned potential PET-MAD ranked its faces and endings, and with D3 chose the arrangement, and but for magnetic metals and some other magnets set the film's thinning and inner displacements and each slab's far face, which DFT holds as they are. r²SCAN+rVV10 in our DFT code (PAW, 480 eV, dipole correction) relaxed up to 6 Å on each side of the interface, and the same atoms of each slab alone, for up to three pairs of endings. The values are those of the pair with the highest work of separation less the cost of its two cuts, which is the potential's less what the bare slabs gain in DFT. Band edges are those of the unstrained bulk crystals in HSE06, plus any spin–orbit shift from r²SCAN in VASP, lined up by the atoms' potentials in each slab's middle, and followed to the interface along any field there.", "check_against_measurements": {"summary": "The valence offsets were compared with published measurements on 103 pairs, whatever face was measured, and the conduction offsets on 40, many of them derived from measured gaps. They were 0.91 and 0.93 eV off (root mean square). Half of the valence offsets were within 0.38 eV, but 19 missed by over 1 eV, and the worst by 3.9 eV. Sorted afterwards, those with a face that is said to be made neutral by a partly filled plane, or with a warning of a field, did no better than predicting no change, and those with a gap of over 6 eV were about 1.2 eV off. The work and the dipole are unchecked. About a fifth of the library was added after this comparison: most of its magnets, ordered alloys and semimetals, every crystal of over 24 atoms, and those with Pr, Nd or a noble gas.", "properties": {"valence offset": {"bar": "missed, with a mean error in a change of 0.92 eV, against a bar of 0.35 and 1.76 for predicting no change", "least_change_taken_as_resolved": "0.95 eV"}, "conduction offset": {"bar": "missed, with a mean error in a change of 0.70 eV, against a bar of 0.35 and 1.42 for predicting no change", "least_change_taken_as_resolved": "0.95 eV"}}}, "known_limit": "Where our DFT code holds a lanthanide's 4f shell in the core, it uses pslibrary's PAW files with an added f projector. That projector was set by agreement with VASP, so a repeat in VASP isn't wholly independent. Our DFT code often warns that a k-mesh, which is shifted off Γ, lacks the crystal's symmetry. For 107 bulk crystals with that warning, the HSE06 gaps were within 0.1 eV of VASP's. Its effect on the slabs is untested.", "warnings": ["The 4f electrons of Lu are held in the core, as for a trivalent atom, by pslibrary's PAW files with an added f projector that was set by agreement with VASP.", "Nothing tests how far the two crystals would react in time, or whether this interface could be grown. Other faces, endings or oxygen contents can give very different values."], "caution": "Some of these results are doubtful; see the notes after them.", "substrate": {"formula": "TeO3", "space_group": "R-3c", "lattice_lengths_A": [4.883, 4.883, 13.041], "face": "(01-12)", "cells_in_the_ending": 1, "outer_planes_before_relaxing": "O, O₂ at 1.3 Å, Te₂ at 1.8 Å, O₂ at 2.3 Å (the cut goes through a plane of O₂, and leaves it partly filled, with O)", "on_the_relaxed_bare_face": "each element's outermost atom lies at a depth of 0.0 Å for O and 1.7 Å for Te", "hse06_gap_eV": 3.15, "r2scan_rvv10_gap_without_spin_orbit_coupling_eV": 2.13, "spin_orbit_coupling_included": true, "bare_ionisation_energy_eV": 11.16, "bare_electron_affinity_eV": 8.01}, "film": {"formula": "KLuS2", "space_group": "R-3m", "lattice_lengths_A": [3.928, 3.928, 21.756], "face": "(10-14)", "cells_in_the_ending": 1, "outer_planes_before_relaxing": "KLuS, S at 0.4 Å, KLuS at 3.0 Å", "on_the_relaxed_bare_face": "each element's outermost atom lies at a depth of 0.0 Å for K, 0.0 Å for S and 0.4 Å for Lu", "note": "The lattice lengths are the unstrained crystal's, and the bare levels the strained film's.", "hse06_gap_eV": 3.28, "r2scan_rvv10_gap_without_spin_orbit_coupling_eV": 2.74, "spin_orbit_coupling_included": true, "bare_ionisation_energy_eV": 5.33, "bare_electron_affinity_eV": 2.05}, "fit": "3 cells of KLuS₂(10-14) on 4 of TeO₃(01-12), with [12-3-1] along [2-1-10], in 101.2 Å² and 276 atoms; the film is strained by +3.9% and −3.4% in the plane and −0.1% along its normal", "values": {"valence_offset_eV": 1.75, "conduction_offset_eV": 1.88, "work_of_separation_J_per_m2": 1.65, "shortest_distance_across_A": 1.69, "interface_dipole_eV": -4.08, "alignment": "staggered (type II), with the lower conduction edge in TeO₃ and the higher valence edge in KLuS₂"}, "standard_errors": {}, "definitions": {"valence_offset_eV": "The film's valence edge less the substrate's.", "conduction_offset_eV": "The film's conduction edge less the substrate's.", "work_of_separation_J_per_m2": "The energy to part the interface into two relaxed slabs, with the film still strained.", "shortest_distance_across_A": "The shortest distance between an atom of the substrate and one of the film.", "interface_dipole_eV": "How far joining raises the film's levels against the substrate's, from where a common vacuum level puts them."}, "search": ["the learned potential PET-MAD, with D3's dispersion, relaxed 32 placings, and has a work of separation of 1.63 J/m² for this one", "TeO₃ ends, before relaxing and in one cell of its face, in O, O₂ at 1.3 Å, Te₂ at 1.8 Å, O₂ at 2.3 Å (the cut goes through a plane of O₂, and leaves it partly filled, with O)", "KLuS₂ ends, before relaxing and in one cell of its face, in KLuS, S at 0.4 Å, KLuS at 3.0 Å"], "other_endings": [], "bonding": "shortest distance across 1.69 Å (S–O, the film's atom first); contacts within 1.17 times their covalent radii and 0.7 Å of both atoms' shortest: S–O 1.0 per nm² at 1.69 Å, Lu–O 4.0 per nm² at 1.99–2.28 Å, K–O 4.9 per nm² at 2.42–2.91 Å, S–Te 1.0 per nm² at 2.65 Å", "structure": {"cell_A": [[-9.766, 0.0, 0.0], [-4.883, -10.362, 0.0], [0.0, 0.0, 53.76]], "symbols": "O O O Te Te O O O O O O Te Te O O O O O O Te Te O O O O O O Te Te O O O O O O Te Te O O O O O O Te Te O O O O O O Te Te O O O O O O Te Te O O O O O O Te Te O O O O O O Te Te O O O O O O Te Te O O O O O O Te Te O O O O O O Te Te O O O O O O Te Te O O O O O O Te Te O O O O O O Te Te O O O O O O Te Te O O O O O O Te Te O O O O O O Te Te O O O O O O Te Te O O O O O O Te Te O O O O O O Te Te O O O O O O Te Te O O O O O O Te Te O O O S K Lu S S K Lu S S K Lu S S K Lu S S K Lu S S K Lu S S K Lu S S K Lu S S K Lu S S K Lu S S K Lu S S K Lu S S K Lu S S K Lu S S K Lu S S K Lu S S K Lu S S K Lu S S K Lu S S K Lu S S K Lu S", "substrate_atoms": 192, "positions_from_the_learned_potential_A": [[-7.96, -1.05, 6.59], [-5.63, -0.14, 7.87], [-6.3, -2.76, 7.76], [-7.31, -1.13, 8.27], [-9.78, -3.73, 8.62], [-8.86, -2.12, 9.0], [-8.12, -4.61, 8.9], [-5.68, -3.89, 10.3], [-6.63, -1.28, 10.13], [-8.2, -3.08, 11.48], [-8.91, -0.47, 11.46], [-9.76, -4.03, 12.05], [-7.32, -1.43, 11.97], [-6.45, -4.99, 12.52], [-5.76, -2.4, 12.52], [-8.01, -1.58, 13.8], [-9.08, -4.17, 13.8], [-5.76, -0.75, 15.07], [-6.45, -3.34, 15.07], [-7.32, -1.72, 15.57], [-9.77, -4.31, 15.57], [-8.89, -2.69, 16.07], [-8.2, -0.1, 16.07], [-5.57, -4.46, 17.35], [-6.64, -1.87, 17.35], [-8.2, -3.63, 18.62], [-8.89, -1.04, 18.62], [-9.77, -4.6, 19.12], [-7.32, -2.01, 19.12], [-6.45, -0.39, 19.62], [-5.76, -2.98, 19.62], [-8.01, -2.16, 20.89], [-9.08, -4.75, 20.89], [-5.76, -1.33, 22.17], [-6.45, -3.92, 22.17], [-7.33, -2.29, 22.62], [-9.76, -4.88, 22.69], [-8.89, -3.22, 23.2], [-8.18, -0.68, 23.24], [-5.64, -5.07, 24.45], [-6.44, -2.39, 24.32], [-8.07, -4.22, 25.54], [-8.85, -1.73, 25.8], [-9.67, -5.17, 26.23], [-7.18, -2.62, 25.98], [-6.46, -1.06, 26.8], [-5.8, -3.58, 26.85], [-8.78, -0.66, 28.21], [-3.07, -1.05, 6.59], [-0.75, -0.14, 7.87], [-1.41, -2.76, 7.76], [-2.43, -1.13, 8.27], [-4.9, -3.73, 8.62], [-3.97, -2.12, 9.0], [-3.23, -4.61, 8.9], [-10.56, -3.89, 10.3], [-1.75, -1.28, 10.13], [-3.31, -3.08, 11.48], [-4.03, -0.47, 11.46], [-4.88, -4.03, 12.05], [-2.44, -1.43, 11.97], [-11.33, -4.99, 12.52], [-10.64, -2.4, 12.52], [-3.13, -1.58, 13.8], [-4.2, -4.17, 13.8], [-0.88, -0.75, 15.07], [-11.33, -3.34, 15.07], [-2.44, -1.72, 15.57], [-4.88, -4.31, 15.57], [-4.01, -2.69, 16.07], [-3.32, -0.1, 16.07], [-10.45, -4.46, 17.35], [-1.76, -1.87, 17.35], [-3.32, -3.63, 18.62], [-4.01, -1.04, 18.62], [-4.88, -4.6, 19.12], [-2.44, -2.01, 19.12], [-1.56, -0.39, 19.62], [-10.64, -2.98, 19.62], [-3.13, -2.16, 20.89], [-4.2, -4.75, 20.89], [-0.88, -1.33, 22.17], [-11.33, -3.92, 22.17], [-2.45, -2.3, 22.7], [-4.88, -4.89, 22.67], [-4.05, -3.24, 23.15], [-3.29, -0.63, 23.18], [-10.47, -4.98, 24.47], [-1.73, -2.41, 24.51], [-3.32, -4.37, 25.39], [-4.15, -1.76, 25.46], [-4.82, -5.26, 26.19], [-2.57, -2.78, 26.23], [-1.45, -1.03, 27.03], [-10.56, -3.6, 26.74], [-4.09, -0.47, 27.86], [-7.96, -6.24, 6.59], [-5.63, -5.32, 7.87], [-6.3, -7.94, 7.76], [-7.31, -6.31, 8.27], [-9.78, -8.91, 8.62], [-8.86, -7.3, 9.0], [-8.12, -9.79, 8.9], [-5.68, -9.07, 10.3], [-6.63, -6.46, 10.13], [-8.2, -8.26, 11.48], [-8.91, -5.65, 11.46], [-9.76, -9.21, 12.05], [-7.32, -6.62, 11.97], [-6.45, -10.18, 12.52], [-5.76, -7.59, 12.52], [-8.01, -6.76, 13.8], [-9.08, -9.35, 13.8], [-5.76, -5.93, 15.07], [-6.45, -8.52, 15.07], [-7.32, -6.9, 15.57], [-9.77, -9.49, 15.57], [-8.89, -7.87, 16.07], [-8.2, -5.28, 16.07], [-5.57, -9.64, 17.35], [-6.64, -7.05, 17.35], [-8.2, -8.81, 18.62], [-8.89, -6.22, 18.62], [-9.77, -9.78, 19.12], [-7.32, -7.19, 19.12], [-6.45, -5.57, 19.62], [-5.76, -8.16, 19.62], [-8.01, -7.34, 20.89], [-9.08, -9.93, 20.89], [-5.76, -6.51, 22.17], [-6.45, -9.1, 22.17], [-7.33, -7.48, 22.7], [-9.76, -10.07, 22.68], [-8.92, -8.41, 23.19], [-8.16, -5.81, 23.18], [-5.51, -10.2, 24.62], [-6.62, -7.64, 24.53], [-8.15, -9.51, 25.55], [-8.98, -6.81, 25.48], [-4.77, -0.13, 26.15], [-7.5, -7.76, 26.25], [-6.29, -6.21, 26.86], [-5.51, -8.9, 27.29], [-8.8, -5.35, 27.83], [-3.07, -6.24, 6.59], [-10.51, -5.32, 7.87], [-11.18, -7.94, 7.76], [-12.2, -6.31, 8.27], [-4.9, -8.91, 8.62], [-3.97, -7.3, 9.0], [-13.0, -9.79, 8.9], [-10.56, -9.07, 10.3], [-11.51, -6.46, 10.13], [-13.08, -8.26, 11.48], [-4.03, -5.65, 11.46], [-4.88, -9.21, 12.05], [-12.21, -6.62, 11.97], [-11.33, -10.18, 12.52], [-10.64, -7.59, 12.52], [-12.89, -6.76, 13.8], [-13.96, -9.35, 13.8], [-10.64, -5.93, 15.07], [-11.33, -8.52, 15.07], [-12.21, -6.9, 15.57], [-4.88, -9.49, 15.57], [-4.01, -7.87, 16.07], [-3.32, -5.28, 16.07], [-10.45, -9.64, 17.35], [-11.52, -7.05, 17.35], [-13.09, -8.81, 18.62], [-4.01, -6.22, 18.62], [-4.88, -9.78, 19.12], [-12.21, -7.19, 19.12], [-11.33, -5.57, 19.62], [-10.64, -8.16, 19.62], [-12.89, -7.34, 20.89], [-13.96, -9.93, 20.89], [-10.64, -6.51, 22.17], [-11.33, -9.1, 22.17], [-12.2, -7.48, 22.7], [-4.88, -10.07, 22.72], [-4.01, -8.45, 23.26], [-3.31, -5.86, 23.22], [-10.54, -10.16, 24.46], [-11.5, -7.64, 24.54], [-12.96, -9.5, 25.96], [-4.0, -6.97, 25.82], [-9.69, -0.07, 26.41], [-12.12, -7.79, 26.36], [-11.23, -6.19, 26.89], [-10.55, -8.86, 26.92], [-3.96, -5.0, 27.8], [-6.75, -1.33, 47.17], [-11.61, -5.54, 47.16], [-5.98, -3.78, 46.75], [-3.43, -2.84, 46.82], [-5.86, -3.82, 44.18], [-9.06, -4.6, 44.13], [-3.3, -2.89, 44.13], [-12.19, -5.39, 43.96], [-3.33, -2.87, 41.42], [-6.5, -3.66, 41.23], [-12.2, -5.39, 41.23], [-9.67, -4.45, 41.05], [-12.2, -5.33, 38.54], [-3.97, -2.66, 38.35], [-9.67, -4.39, 38.35], [-7.14, -3.45, 38.17], [-9.67, -4.33, 35.66], [-3.07, -5.12, 35.47], [-7.14, -3.39, 35.47], [-4.6, -2.45, 35.29], [-7.16, -3.39, 32.83], [-10.32, -4.12, 32.57], [-4.59, -2.41, 32.58], [-3.71, -4.97, 32.54], [-4.83, -2.46, 30.03], [-11.12, -10.29, 29.28], [-2.55, -1.24, 29.12], [-11.23, -3.66, 29.73], [-8.38, -4.78, 47.17], [-13.23, -8.99, 47.16], [-7.61, -7.23, 46.75], [-5.06, -6.3, 46.82], [-7.49, -7.28, 44.18], [-10.69, -8.05, 44.13], [-4.93, -6.34, 44.13], [-13.82, -8.84, 43.96], [-4.96, -6.33, 41.42], [-8.13, -7.12, 41.23], [-13.82, -8.84, 41.23], [-11.29, -7.9, 41.05], [-13.82, -8.78, 38.54], [-5.6, -6.12, 38.35], [-11.29, -7.84, 38.35], [-8.76, -6.9, 38.17], [-11.29, -7.78, 35.66], [-4.69, -8.57, 35.47], [-8.76, -6.84, 35.47], [-6.23, -5.9, 35.29], [-8.8, -6.82, 32.82], [-11.96, -7.65, 32.4], [-6.24, -5.92, 32.57], [-5.31, -8.41, 32.34], [-6.27, -5.85, 30.03], [-7.99, -3.41, 29.34], [-3.79, -4.8, 29.8], [-12.73, -7.7, 28.93], [-10.0, -8.24, 47.17], [-9.98, -2.09, 47.16], [-4.36, -0.33, 46.75], [-6.69, -9.75, 46.82], [-4.23, -0.37, 44.18], [-7.44, -1.14, 44.13], [-6.56, -9.8, 44.13], [-10.56, -1.93, 43.96], [-6.59, -9.78, 41.42], [-4.87, -0.21, 41.23], [-10.57, -1.93, 41.23], [-8.04, -0.99, 41.05], [-10.57, -1.87, 38.54], [-7.22, -9.57, 38.35], [-8.04, -0.93, 38.35], [-10.39, -10.36, 38.17], [-8.04, -0.88, 35.66], [-1.44, -1.66, 35.47], [-10.39, -10.3, 35.47], [-7.86, -9.36, 35.29], [-10.42, -10.27, 32.8], [-8.66, -0.74, 32.56], [-7.84, -9.34, 32.54], [-2.12, -1.44, 32.42], [-7.94, -9.14, 29.97], [-9.77, -6.73, 29.56], [-5.55, -8.23, 29.37], [-9.62, -0.46, 29.6]], "relaxed_positions_A": [[-7.96, -1.05, 6.59], [-5.63, -0.14, 7.87], [-6.3, -2.76, 7.76], [-7.31, -1.13, 8.27], [-9.78, -3.73, 8.62], [-8.86, -2.12, 9.0], [-8.12, -4.61, 8.9], [-5.68, -3.89, 10.3], [-6.63, -1.28, 10.13], [-8.2, -3.08, 11.48], [-8.91, -0.47, 11.46], [-9.76, -4.03, 12.05], [-7.32, -1.43, 11.97], [-6.45, -4.99, 12.52], [-5.76, -2.4, 12.52], [-8.01, -1.58, 13.8], [-9.08, -4.17, 13.8], [-5.76, -0.75, 15.07], [-6.45, -3.34, 15.07], [-7.32, -1.72, 15.57], [-9.77, -4.31, 15.57], [-8.89, -2.69, 16.07], [-8.2, -0.1, 16.07], [-5.57, -4.46, 17.35], [-6.64, -1.87, 17.35], [-8.2, -3.63, 18.62], [-8.89, -1.04, 18.62], [-9.77, -4.6, 19.12], [-7.32, -2.01, 19.12], [-6.45, -0.39, 19.62], [-5.76, -2.98, 19.62], [-8.01, -2.16, 20.89], [-9.08, -4.75, 20.89], [-5.76, -1.33, 22.17], [-6.45, -3.92, 22.17], [-7.32, -2.3, 22.61], [-9.77, -4.89, 22.69], [-8.87, -3.25, 23.17], [-8.19, -0.69, 23.2], [-5.62, -5.07, 24.43], [-6.47, -2.42, 24.31], [-8.1, -4.2, 25.6], [-8.85, -1.72, 25.72], [-9.7, -5.15, 26.26], [-7.2, -2.61, 25.97], [-6.46, -1.05, 26.74], [-5.81, -3.56, 26.81], [-8.72, -0.74, 28.1], [-3.07, -1.05, 6.59], [-0.75, -0.14, 7.87], [-1.41, -2.76, 7.76], [-2.43, -1.13, 8.27], [-4.9, -3.73, 8.62], [-3.97, -2.12, 9.0], [-3.23, -4.61, 8.9], [-10.56, -3.89, 10.3], [-1.75, -1.28, 10.13], [-3.31, -3.08, 11.48], [-4.03, -0.47, 11.46], [-4.88, -4.03, 12.05], [-2.44, -1.43, 11.97], [-11.33, -4.99, 12.52], [-10.64, -2.4, 12.52], [-3.13, -1.58, 13.8], [-4.2, -4.17, 13.8], [-0.88, -0.75, 15.07], [-11.33, -3.34, 15.07], [-2.44, -1.72, 15.57], [-4.88, -4.31, 15.57], [-4.01, -2.69, 16.07], [-3.32, -0.1, 16.07], [-10.45, -4.46, 17.35], [-1.76, -1.87, 17.35], [-3.32, -3.63, 18.62], [-4.01, -1.04, 18.62], [-4.88, -4.6, 19.12], [-2.44, -2.01, 19.12], [-1.56, -0.39, 19.62], [-10.64, -2.98, 19.62], [-3.13, -2.16, 20.89], [-4.2, -4.75, 20.89], [-0.88, -1.33, 22.17], [-11.33, -3.92, 22.17], [-2.45, -2.3, 22.69], [-4.89, -4.89, 22.67], [-4.04, -3.25, 23.12], [-3.3, -0.64, 23.13], [-10.45, -4.97, 24.46], [-1.77, -2.41, 24.49], [-3.34, -4.36, 25.39], [-4.16, -1.72, 25.39], [-4.83, -5.25, 26.19], [-2.63, -2.76, 26.19], [-1.45, -1.02, 26.97], [-10.65, -3.61, 26.74], [-4.12, -0.46, 27.79], [-7.96, -6.24, 6.59], [-5.63, -5.32, 7.87], [-6.3, -7.94, 7.76], [-7.31, -6.31, 8.27], [-9.78, -8.91, 8.62], [-8.86, -7.3, 9.0], [-8.12, -9.79, 8.9], [-5.68, -9.07, 10.3], [-6.63, -6.46, 10.13], [-8.2, -8.26, 11.48], [-8.91, -5.65, 11.46], [-9.76, -9.21, 12.05], [-7.32, -6.62, 11.97], [-6.45, -10.18, 12.52], [-5.76, -7.59, 12.52], [-8.01, -6.76, 13.8], [-9.08, -9.35, 13.8], [-5.76, -5.93, 15.07], [-6.45, -8.52, 15.07], [-7.32, -6.9, 15.57], [-9.77, -9.49, 15.57], [-8.89, -7.87, 16.07], [-8.2, -5.28, 16.07], [-5.57, -9.64, 17.35], [-6.64, -7.05, 17.35], [-8.2, -8.81, 18.62], [-8.89, -6.22, 18.62], [-9.77, -9.78, 19.12], [-7.32, -7.19, 19.12], [-6.45, -5.57, 19.62], [-5.76, -8.16, 19.62], [-8.01, -7.34, 20.89], [-9.08, -9.93, 20.89], [-5.76, -6.51, 22.17], [-6.45, -9.1, 22.17], [-7.32, -7.48, 22.7], [-9.77, -10.07, 22.67], [-8.91, -8.42, 23.15], [-8.18, -5.84, 23.16], [-5.49, -10.19, 24.61], [-6.64, -7.64, 24.51], [-8.18, -9.49, 25.53], [-8.97, -6.77, 25.54], [-4.79, -0.11, 26.1], [-7.5, -7.75, 26.24], [-6.32, -6.18, 26.8], [-5.47, -8.94, 27.34], [-8.93, -5.28, 27.9], [-3.07, -6.24, 6.59], [-10.51, -5.32, 7.87], [-11.18, -7.94, 7.76], [-12.2, -6.31, 8.27], [-4.9, -8.91, 8.62], [-3.97, -7.3, 9.0], [-13.0, -9.79, 8.9], [-10.56, -9.07, 10.3], [-11.51, -6.46, 10.13], [-13.08, -8.26, 11.48], [-4.03, -5.65, 11.46], [-4.88, -9.21, 12.05], [-12.21, -6.62, 11.97], [-11.33, -10.18, 12.52], [-10.64, -7.59, 12.52], [-12.89, -6.76, 13.8], [-13.96, -9.35, 13.8], [-10.64, -5.93, 15.07], [-11.33, -8.52, 15.07], [-12.21, -6.9, 15.57], [-4.88, -9.49, 15.57], [-4.01, -7.87, 16.07], [-3.32, -5.28, 16.07], [-10.45, -9.64, 17.35], [-11.52, -7.05, 17.35], [-13.09, -8.81, 18.62], [-4.01, -6.22, 18.62], [-4.88, -9.78, 19.12], [-12.21, -7.19, 19.12], [-11.33, -5.57, 19.62], [-10.64, -8.16, 19.62], [-12.89, -7.34, 20.89], [-13.96, -9.93, 20.89], [-10.64, -6.51, 22.17], [-11.33, -9.1, 22.17], [-12.2, -7.49, 22.7], [-4.88, -10.08, 22.72], [-4.0, -8.46, 23.22], [-3.32, -5.87, 23.19], [-10.55, -10.16, 24.42], [-11.52, -7.62, 24.52], [-12.97, -9.48, 25.91], [-4.01, -6.95, 25.82], [-9.67, -0.08, 26.41], [-12.14, -7.79, 26.34], [-11.24, -6.2, 26.84], [-10.57, -8.86, 26.86], [-3.98, -5.01, 27.81], [-6.55, -1.73, 47.17], [-11.41, -5.94, 47.17], [-5.79, -4.18, 46.76], [-3.23, -3.24, 46.83], [-5.67, -4.22, 44.18], [-8.87, -5.0, 44.14], [-3.11, -3.29, 44.14], [-12.0, -5.79, 43.97], [-3.14, -3.27, 41.43], [-6.3, -4.06, 41.24], [-12.0, -5.79, 41.24], [-9.47, -4.85, 41.05], [-12.0, -5.73, 38.54], [-3.77, -3.06, 38.36], [-9.47, -4.79, 38.36], [-6.94, -3.85, 38.17], [-9.47, -4.73, 35.66], [-2.87, -5.52, 35.48], [-6.94, -3.79, 35.48], [-4.41, -2.85, 35.29], [-7.01, -3.78, 32.82], [-10.05, -4.64, 32.71], [-4.57, -2.82, 32.58], [-3.56, -5.33, 32.48], [-4.74, -2.61, 30.01], [-11.12, -10.42, 29.26], [-2.56, -1.23, 28.94], [-11.23, -3.42, 30.24], [-8.18, -5.19, 47.17], [-13.04, -9.4, 47.17], [-7.42, -7.64, 46.76], [-4.86, -6.7, 46.83], [-7.29, -7.68, 44.18], [-10.5, -8.45, 44.14], [-4.73, -6.75, 44.14], [-13.62, -9.24, 43.97], [-4.77, -6.73, 41.43], [-7.93, -7.52, 41.24], [-13.63, -9.24, 41.24], [-11.1, -8.3, 41.05], [-13.63, -9.18, 38.54], [-5.4, -6.52, 38.36], [-11.1, -8.24, 38.36], [-8.57, -7.3, 38.17], [-11.1, -8.18, 35.66], [-4.5, -8.97, 35.48], [-8.57, -7.25, 35.48], [-6.04, -6.31, 35.29], [-8.61, -7.23, 32.81], [-11.79, -8.04, 32.5], [-6.05, -6.29, 32.62], [-5.17, -8.8, 32.33], [-6.19, -6.07, 30.06], [-7.76, -3.54, 29.38], [-3.81, -5.02, 29.79], [-12.64, -7.71, 28.93], [-9.81, -8.64, 47.17], [-9.78, -2.49, 47.17], [-4.16, -0.73, 46.76], [-6.49, -10.15, 46.83], [-4.04, -0.77, 44.18], [-7.24, -1.54, 44.14], [-6.36, -10.2, 44.14], [-10.37, -2.33, 43.97], [-6.39, -10.18, 41.43], [-4.68, -0.61, 41.24], [-10.37, -2.33, 41.24], [-7.84, -1.4, 41.05], [-10.37, -2.28, 38.54], [-7.03, -9.97, 38.36], [-7.84, -1.34, 38.36], [-10.2, -10.76, 38.17], [-7.84, -1.28, 35.66], [-1.24, -2.07, 35.48], [-10.2, -10.7, 35.48], [-7.66, -9.76, 35.29], [-10.17, -10.66, 32.8], [-8.42, -1.1, 32.51], [-7.71, -9.62, 32.55], [-1.87, -2.15, 31.91], [-7.85, -9.31, 30.02], [-9.58, -6.95, 29.53], [-5.43, -8.45, 29.43], [-9.55, -0.62, 29.57]], "largest_force_eV_per_A": 0.079}, "notes_on_the_results": {"warnings": ["Alone, the slab of TeO₃ has states deep in its gap, as a face that isn't fully reconstructed does. Its bare levels, the dipole and the work may therefore be far from a real surface's, and so may the line-up where the crystals hardly bond.", "The joined cell has rearranged, moving an atom of S in KLuS₂ by 1.2 Å, and another search could end elsewhere.", "The crystals have begun to react or mix, and the values include that. These atoms have lost at least half of their shortest bonds to their own crystal, and are bonded to the other: 1 O of TeO₃ (from Te to Lu)."]}, "run_times": ["structure search with the learned potential PET-MAD and D3 (276 atoms): 1,469 s on 16 vCPUs (AMD EPYC).", "r²SCAN+rVV10 potentials and edges of a bulk crystal in our DFT code (8 atoms): 7 s on 16 vCPUs (Intel Xeon).", "HSE06 band edges of a bulk crystal in our DFT code (8 atoms): 11 s on 16 vCPUs (AMD EPYC).", "r²SCAN+rVV10 potentials and edges of a bulk crystal in our DFT code (4 atoms): 3 s on 16 vCPUs (AMD EPYC).", "HSE06 band edges of a bulk crystal in our DFT code (4 atoms): 24 s on 16 vCPUs (AMD EPYC).", "r²SCAN+rVV10 relaxation of a slab in our DFT code, 4 runs (84 to 276 atoms): 102 to 8,445 s each on 16 vCPUs (AMD EPYC, Intel Xeon).", "r²SCAN+rVV10 single point of a slab in our DFT code (276 atoms): 985 s on 60 vCPUs (AMD EPYC).", "r²SCAN+rVV10 relaxation of a slab in our DFT code (192 atoms): 284 s on 16 vCPUs (AMD EPYC).", "r²SCAN+rVV10 single point of a slab in our DFT code (192 atoms): 147 s on 16 vCPUs (AMD EPYC).", "r²SCAN+rVV10 single point of a slab in our DFT code (84 atoms): 183 s on 16 vCPUs (Intel Xeon)."]}